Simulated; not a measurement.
{"series": "Clusters of 6 atoms on W(110)", "what_changes": "the metal", "about": "These values are gathered from the members' own records, and the series may have further members that aren't given here. A pair of members is compared in the methods that have both. The methods disagree on it if two put it in opposite orders, each by more than any stated margin, and it's otherwise too close to tell if one is within that margin. Signs are counted likewise. A percentage is null where the mean size is within the margin. Agreement between methods doesn't show that they're right.", "quantities": [{"quantity": "heaped less flat, for the whole cluster (positive if flat is lower), in eV", "methods_and_checks": ["Slab DFT in our DFT code, on the lowest flat and heaped clusters that a search with learned potentials and DFT found. Each semilocal method relaxed those, and any hybrid's or VASP's values are single points. A positive binding is a gain. One that breaks or much stretches a bond of the slab counts as reacted, and is used only where no other was found, or where most clusters react. A cluster is heaped if an atom sits on top of others, or stands over 1.2 Å above one and clearly further from the slab, so an upright one counts. Any other is called flat, and can be tilted, puckered or even three-dimensional. Either may be a saddle. This method missed our own marks against measurements. In r²SCAN+rVV10, dimers' binding on metals had a median error of 47% (0.09 eV; always guessing the measured median gives 34%), too strong in 6 of 14, with the right sign in 10 of 11 changes over 0.1 eV. Lone atoms' binding, nearly all on metals, had a median error of 26% (0.53 eV; always guessing the measured median gives 15%), too strong in 21 of 26, with the right sign in 48 of 62 changes over 0.1 eV. Whether the flat cluster of six is the lower gave the observed wetting in 50 of 59 pairs, and wrongly said 'wets' in 9 and 'does not wet' in 0, while guessing that metals alone are wetted gets 50. No nitride, silica or passivated face was among these. The search can miss a form's lowest cluster, and the slab, its mesh or a sheet's cell can be too small. A search of twice the effort from another seed, on 25 random pairs whose surface mostly stays intact, ended over 0.1 eV lower for 8 of 129 structures and as much higher for 1 (by at most 1.2 eV, or 11% of that one's binding against free atoms). It found 6 forms that the first hadn't, and missed 3. With a denser mesh (and a metal one layer thicker) or a wider sheet, the binding per atom of 12 clusters of four against free atoms moved by at most 0.09 eV (2%). Heaped less flat moved by at most 0.11 eV (10% of its mean size), but for one case whose new search missed the lowest heap, by 2.0 eV."], "members": [{"member": "Ag", "r²SCAN+rVV10": 0.86, "RPBE": 0.65, "PBEsol": 0.87}, {"member": "Al", "r²SCAN+rVV10": 1.18, "RPBE": 0.93, "PBEsol": 1.14}, {"member": "Au", "note": "Its own record lists doubts.", "r²SCAN+rVV10": 0.75, "RPBE": 0.53, "PBEsol": 0.83}, {"member": "Cu", "r²SCAN+rVV10": 1.07, "RPBE": 0.87, "PBEsol": 1.04}, {"member": "Fe", "r²SCAN+rVV10": 1.24, "RPBE": 1.13}, {"member": "In", "note": "Its own record lists doubts.", "r²SCAN+rVV10": 1.21, "RPBE": 0.76, "PBEsol": 1.08}, {"member": "Ir", "r²SCAN+rVV10": 3.62, "RPBE": 3.41, "PBEsol": 3.35}, {"member": "Mg", "note": "Its own record lists doubts.", "r²SCAN+rVV10": 1.58, "RPBE": 1.25, "PBEsol": 1.49}, {"member": "Mn", "r²SCAN+rVV10": 1.58, "RPBE": 1.23, "PBEsol": 1.18}, {"member": "Mo", "note": "Its own record lists doubts.", "r²SCAN+rVV10": 2.05, "RPBE": 1.7, "PBEsol": 2.0}, {"member": "Nb", "note": "Its own record lists doubts.", "r²SCAN+rVV10": 1.72, "RPBE": 1.53, "PBEsol": 1.68}, {"member": "Ni", "r²SCAN+rVV10": 1.39, "RPBE": 1.3}, {"member": "Pd", "note": "Its own record lists doubts.", "r²SCAN+rVV10": 1.95, "RPBE": 1.84, "PBEsol": 1.86}, {"member": "Pt", "note": "Its own record lists doubts.", "r²SCAN+rVV10": 2.45, "RPBE": 2.11, "PBEsol": 2.37}, {"member": "Re", "note": "Its own record lists doubts.", "r²SCAN+rVV10": 1.45, "RPBE": 1.04, "PBEsol": 1.22}, {"member": "Rh", "r²SCAN+rVV10": 3.39, "RPBE": 3.19, "PBEsol": 3.15}, {"member": "Ru", "r²SCAN+rVV10": 2.55, "RPBE": 2.57, "PBEsol": 2.31}, {"member": "Sn", "note": "Its own record lists doubts.", "r²SCAN+rVV10": 1.41, "RPBE": 1.19, "PBEsol": 1.34}, {"member": "Ta", "r²SCAN+rVV10": 1.34, "RPBE": 1.15, "PBEsol": 1.33}, {"member": "Ti", "r²SCAN+rVV10": 2.23, "RPBE": 2.08, "PBEsol": 2.12}, {"member": "W", "r²SCAN+rVV10": 2.07, "RPBE": 1.69, "PBEsol": 2.03}, {"member": "Zn", "note": "Its own record lists doubts.", "r²SCAN+rVV10": 1.2, "RPBE": 0.93, "PBEsol": 1.09}], "agreement": {"margin": 0.05, "RPBE against r²SCAN+rVV10": {"on_each_member's_sign": {"agree": 22, "disagree": 0}, "on_each_pair's_order": {"agree": 209, "disagree": 7, "too_close_to_tell": 15}, "mean_difference": -0.237, "mean_absolute_difference_as_percent_of_the_mean_size": 13.7, "mean_absolute_difference_in_changes_between_members_as_percent_of_their_mean_size": 16.1}, "PBEsol against r²SCAN+rVV10": {"on_each_member's_sign": {"agree": 20, "disagree": 0}, "on_each_pair's_order": {"agree": 174, "disagree": 4, "too_close_to_tell": 12}, "mean_difference": -0.109, "mean_absolute_difference_as_percent_of_the_mean_size": 6.6, "mean_absolute_difference_in_changes_between_members_as_percent_of_their_mean_size": 14.5}}}, {"quantity": "binding per atom, against lone adatoms, in eV", "methods_and_checks": ["Slab DFT in our DFT code, on the lowest flat and heaped clusters that a search with learned potentials and DFT found. Each semilocal method relaxed those, and any hybrid's or VASP's values are single points. A positive binding is a gain. One that breaks or much stretches a bond of the slab counts as reacted, and is used only where no other was found, or where most clusters react. A cluster is heaped if an atom sits on top of others, or stands over 1.2 Å above one and clearly further from the slab, so an upright one counts. Any other is called flat, and can be tilted, puckered or even three-dimensional. Either may be a saddle. This method missed our own marks against measurements. In r²SCAN+rVV10, dimers' binding on metals had a median error of 47% (0.09 eV; always guessing the measured median gives 34%), too strong in 6 of 14, with the right sign in 10 of 11 changes over 0.1 eV. Lone atoms' binding, nearly all on metals, had a median error of 26% (0.53 eV; always guessing the measured median gives 15%), too strong in 21 of 26, with the right sign in 48 of 62 changes over 0.1 eV. Whether the flat cluster of six is the lower gave the observed wetting in 50 of 59 pairs, and wrongly said 'wets' in 9 and 'does not wet' in 0, while guessing that metals alone are wetted gets 50. No nitride, silica or passivated face was among these. The search can miss a form's lowest cluster, and the slab, its mesh or a sheet's cell can be too small. A search of twice the effort from another seed, on 25 random pairs whose surface mostly stays intact, ended over 0.1 eV lower for 8 of 129 structures and as much higher for 1 (by at most 1.2 eV, or 11% of that one's binding against free atoms). It found 6 forms that the first hadn't, and missed 3. With a denser mesh (and a metal one layer thicker) or a wider sheet, the binding per atom of 12 clusters of four against free atoms moved by at most 0.09 eV (2%). Heaped less flat moved by at most 0.11 eV (10% of its mean size), but for one case whose new search missed the lowest heap, by 2.0 eV."], "members": [{"member": "Ag", "r²SCAN+rVV10": 0.13, "RPBE": 0.02, "PBEsol": 0.15}, {"member": "Al", "r²SCAN+rVV10": 0.36, "RPBE": 0.33, "PBEsol": 0.37}, {"member": "Au", "note": "Its own record lists doubts.", "r²SCAN+rVV10": 0.06, "RPBE": -0.07, "PBEsol": 0.1}, {"member": "Bi", "note": "Its own record lists doubts.", "r²SCAN+rVV10": -0.04, "PBEsol": -0.01}, {"member": "Cu", "r²SCAN+rVV10": 0.27, "RPBE": 0.16, "PBEsol": 0.27}, {"member": "Fe", "r²SCAN+rVV10": 0.24, "RPBE": 0.19}, {"member": "In", "note": "Its own record lists doubts.", "r²SCAN+rVV10": 0.26, "RPBE": 0.15, "PBEsol": 0.26}, {"member": "Ir", "r²SCAN+rVV10": 0.25, "RPBE": 0.16, "PBEsol": 0.28}, {"member": "Mg", "note": "Its own record lists doubts.", "r²SCAN+rVV10": 0.09, "RPBE": 0.12, "PBEsol": 0.1}, {"member": "Mn", "r²SCAN+rVV10": 0.27, "RPBE": 0.26, "PBEsol": 0.38}, {"member": "Mo", "note": "Its own record lists doubts.", "r²SCAN+rVV10": 0.33, "RPBE": 0.27, "PBEsol": 0.44}, {"member": "Nb", "note": "Its own record lists doubts.", "r²SCAN+rVV10": 0.49, "RPBE": 0.45, "PBEsol": 0.59}, {"member": "Ni", "r²SCAN+rVV10": 0.27, "RPBE": 0.17}, {"member": "Pd", "note": "Its own record lists doubts.", "r²SCAN+rVV10": 0.13, "RPBE": 0.05, "PBEsol": 0.15}, {"member": "Pt", "note": "Its own record lists doubts.", "r²SCAN+rVV10": 0.19, "RPBE": 0.08, "PBEsol": 0.22}, {"member": "Re", "note": "Its own record lists doubts.", "r²SCAN+rVV10": 0.25, "RPBE": 0.16, "PBEsol": 0.34}, {"member": "Rh", "r²SCAN+rVV10": 0.18, "RPBE": 0.1, "PBEsol": 0.2}, {"member": "Ru", "r²SCAN+rVV10": 0.03, "RPBE": 0.0, "PBEsol": 0.08}, {"member": "Sb", "note": "Its own record lists doubts.", "r²SCAN+rVV10": -0.18, "RPBE": -0.17, "PBEsol": -0.12}, {"member": "Sn", "note": "Its own record lists doubts.", "r²SCAN+rVV10": 0.12, "RPBE": 0.09, "PBEsol": 0.15}, {"member": "Ta", "r²SCAN+rVV10": 0.62, "RPBE": 0.54, "PBEsol": 0.68}, {"member": "Ti", "r²SCAN+rVV10": 0.21, "RPBE": 0.28, "PBEsol": 0.39}, {"member": "W", "r²SCAN+rVV10": 0.53, "RPBE": 0.45, "PBEsol": 0.62}, {"member": "Zn", "note": "Its own record lists doubts.", "r²SCAN+rVV10": 0.26, "RPBE": 0.16, "PBEsol": 0.25}], "agreement": {"margin": 0.04, "RPBE against r²SCAN+rVV10": {"on_each_member's_sign": {"agree": 20, "disagree": 1, "too_close_to_tell": 2}, "on_each_pair's_order": {"agree": 191, "disagree": 4, "too_close_to_tell": 58}, "mean_difference": -0.0613, "mean_absolute_difference_as_percent_of_the_mean_size": 28.5, "mean_absolute_difference_in_changes_between_members_as_percent_of_their_mean_size": 30.5}, "PBEsol against r²SCAN+rVV10": {"on_each_member's_sign": {"agree": 20, "disagree": 0, "too_close_to_tell": 2}, "on_each_pair's_order": {"agree": 191, "disagree": 3, "too_close_to_tell": 37}, "mean_difference": 0.0491, "mean_absolute_difference_as_percent_of_the_mean_size": 21.0, "mean_absolute_difference_in_changes_between_members_as_percent_of_their_mean_size": 25.0}}}, {"quantity": "energy per atom over the bulk metal, in eV", "methods_and_checks": ["Slab DFT in our DFT code, on the lowest flat and heaped clusters that a search with learned potentials and DFT found. Each semilocal method relaxed those, and any hybrid's or VASP's values are single points. A positive binding is a gain. One that breaks or much stretches a bond of the slab counts as reacted, and is used only where no other was found, or where most clusters react. A cluster is heaped if an atom sits on top of others, or stands over 1.2 Å above one and clearly further from the slab, so an upright one counts. Any other is called flat, and can be tilted, puckered or even three-dimensional. Either may be a saddle. This method missed our own marks against measurements. In r²SCAN+rVV10, dimers' binding on metals had a median error of 47% (0.09 eV; always guessing the measured median gives 34%), too strong in 6 of 14, with the right sign in 10 of 11 changes over 0.1 eV. Lone atoms' binding, nearly all on metals, had a median error of 26% (0.53 eV; always guessing the measured median gives 15%), too strong in 21 of 26, with the right sign in 48 of 62 changes over 0.1 eV. Whether the flat cluster of six is the lower gave the observed wetting in 50 of 59 pairs, and wrongly said 'wets' in 9 and 'does not wet' in 0, while guessing that metals alone are wetted gets 50. No nitride, silica or passivated face was among these. The search can miss a form's lowest cluster, and the slab, its mesh or a sheet's cell can be too small. A search of twice the effort from another seed, on 25 random pairs whose surface mostly stays intact, ended over 0.1 eV lower for 8 of 129 structures and as much higher for 1 (by at most 1.2 eV, or 11% of that one's binding against free atoms). It found 6 forms that the first hadn't, and missed 3. With a denser mesh (and a metal one layer thicker) or a wider sheet, the binding per atom of 12 clusters of four against free atoms moved by at most 0.09 eV (2%). Heaped less flat moved by at most 0.11 eV (10% of its mean size), but for one case whose new search missed the lowest heap, by 2.0 eV."], "members": [{"member": "Ag", "r²SCAN+rVV10": -0.13, "RPBE": -0.32, "PBEsol": -0.18}, {"member": "Al", "r²SCAN+rVV10": -0.9, "RPBE": -0.75, "PBEsol": -0.8}, {"member": "Au", "note": "Its own record lists doubts.", "r²SCAN+rVV10": -0.45, "RPBE": -0.65, "PBEsol": -0.49}, {"member": "Cu", "r²SCAN+rVV10": -0.06, "RPBE": -0.19, "PBEsol": -0.07}, {"member": "Fe", "r²SCAN+rVV10": 0.14, "RPBE": 0.04}, {"member": "Ir", "r²SCAN+rVV10": -0.43, "RPBE": -0.63, "PBEsol": -0.33}, {"member": "Mg", "note": "Its own record lists doubts.", "r²SCAN+rVV10": -0.7, "RPBE": -0.55, "PBEsol": -0.66}, {"member": "Mo", "note": "Its own record lists doubts.", "r²SCAN+rVV10": 0.42, "RPBE": 0.33, "PBEsol": 0.47}, {"member": "Nb", "note": "Its own record lists doubts.", "r²SCAN+rVV10": -0.06, "RPBE": -0.05, "PBEsol": 0.03}, {"member": "Ni", "r²SCAN+rVV10": -0.14, "RPBE": -0.35}, {"member": "Pd", "note": "Its own record lists doubts.", "r²SCAN+rVV10": -0.73, "RPBE": -0.92, "PBEsol": -0.73}, {"member": "Pt", "note": "Its own record lists doubts.", "r²SCAN+rVV10": -0.96, "RPBE": -1.13, "PBEsol": -0.89}, {"member": "Re", "note": "Its own record lists doubts.", "r²SCAN+rVV10": 0.75, "RPBE": 0.64, "PBEsol": 0.82}, {"member": "Rh", "r²SCAN+rVV10": -0.71, "RPBE": -0.87, "PBEsol": -0.61}, {"member": "Ru", "r²SCAN+rVV10": 0.03, "RPBE": -0.15, "PBEsol": 0.15}, {"member": "Ta", "r²SCAN+rVV10": 0.29, "RPBE": 0.25, "PBEsol": 0.31}, {"member": "Ti", "r²SCAN+rVV10": -0.47, "RPBE": -0.39, "PBEsol": -0.41}, {"member": "W", "r²SCAN+rVV10": 0.92, "RPBE": 0.78, "PBEsol": 0.9}, {"member": "Zn", "note": "Its own record lists doubts.", "r²SCAN+rVV10": -0.54, "RPBE": -0.55, "PBEsol": -0.5}], "agreement": {"margin": 0.04, "RPBE against r²SCAN+rVV10": {"on_each_member's_sign": {"agree": 17, "disagree": 0, "too_close_to_tell": 2}, "on_each_pair's_order": {"agree": 153, "disagree": 7, "too_close_to_tell": 11}, "mean_difference": -0.0911, "mean_absolute_difference_as_percent_of_the_mean_size": 28.4, "mean_absolute_difference_in_changes_between_members_as_percent_of_their_mean_size": 20.9}, "PBEsol against r²SCAN+rVV10": {"on_each_member's_sign": {"agree": 15, "disagree": 0, "too_close_to_tell": 2}, "on_each_pair's_order": {"agree": 128, "disagree": 0, "too_close_to_tell": 8}, "mean_difference": 0.0435, "mean_absolute_difference_as_percent_of_the_mean_size": 11.5, "mean_absolute_difference_in_changes_between_members_as_percent_of_their_mean_size": 9.5}}}]}